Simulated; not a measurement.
{"formula": "Nb6PtAg", "space_group": "Pm-3", "property": "plasma frequency and Fermi velocity", "method": {"name": "r²SCAN", "program": "The DFT code and BoltzTraP2 26.3.1", "known_error": "In our tests on 28 metals, its plasma frequencies missed the measured ones by 13% in the median and were mostly too high, most of all in the magnets Fe and FeSn, at 1.7 and 2.6 times the measured."}, "notes": ["BoltzTraP2 interpolated the bands from 589 irreducible k-points. The sums over the Fermi surface are at 300 K, without spin–orbit coupling. The plasma frequency is Drude's, unscreened. All electrons are taken to have one mean free path λ, which isn't calculated. Correlations that make electrons heavier are left out."], "values": {"plasma_frequency_eV": 3.33, "rms_fermi_velocity_1e5_m_per_s": 2.49, "resistivity_times_mean_free_path_1e-16_ohm_m2": 12.2}, "structure": {"cell": {"a": 5.196}, "sites": [["Nb", "6f", 0.2452, 0, 0.5], ["Pt", "1a", 0, 0, 0], ["Ag", "1b", 0.5, 0.5, 0.5]], "relaxed_in": "r²SCAN", "starting_structure": "a guess, made by putting other elements into another crystal's structure, and relaxing or resizing it with learned potentials"}, "ground_state": {"method": "r²SCAN", "program": "dft", "energy_above_hull_meV_per_atom": 108, "magnetic_order": "none"}, "notes_on_the_results": {"notes": ["On their own k-mesh, these sums have 1.19 states per eV and atom at the Fermi level."]}, "run_times": {"this_property": ["r²SCAN single point with band energies, 2 runs (8 atoms, 432 k-points): 12 s (bands at 38 k-points) and 16 s (bands at 90 k-points) on 4 vCPUs (Intel Xeon).", "r²SCAN single point with band energies, 5 runs (8 atoms, 432 k-points): from 7 s (bands at 226 k-points) to 25 s (bands at 320 k-points) on 16 vCPUs, summing to 87 s.", "BoltzTraP2, band interpolation and Boltzmann transport, 4 runs (8 atoms, 7 bands): from 3 s (38 irreducible k-points) to 7 s (589 irreducible k-points) on 4 vCPUs (AMD EPYC), summing to 18 s.", "Together these used 26 vCPU-minutes."]}}